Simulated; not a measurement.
{"formula": "V3MoSe8", "space_group": "Pm", "property": "Bader charges", "method": {"name": "r²SCAN+rVV10, with Bader's analysis of the density", "program": "our DFT code", "known_error": "In our tests on over 100 crystals, our DFT code's and VASP's mean charges of an element differed by 0.01 e in the median, and by about 0.3 e at most, in perchlorates, where our DFT code's match a calculation with all the electrons."}, "notes": ["Sites are numbered by element in the order of the structure's list, and are given only where an element's atoms differ by 0.05 e or more.", "A Bader charge is not an oxidation state: in a salt it's usually smaller, and in an alloy it also counts how the atoms share the space.", "Our own script averages the atoms' charges, and gives any maximum of the density on a bond between two like atoms of a non-metal or metalloid to those atoms.", "Electrons between the atoms, as in an electride, count as an atom's unless the density has a maximum there.", "The remaining notes are on the crystal's structure and ground state.", "Without a U, r²SCAN+rVV10 can turn an insulating sulfide or selenide with moments into a metal, as r²SCAN did GaV₄S₈ in our tests, though most such metals had no gap in HSE06 either.", "r²SCAN+rVV10 can give a metal moments that are too large, or that the real one lacks, and can choose the wrong order."], "caution": "The crystal's structure or ground state is in some doubt; see the notes after the results.", "structure": {"cell": {"a": 5.782, "b": 3.322, "c": 12.896, "beta": 98.65}, "sites": [["V", "1a", 0, 0, 0], ["V", "1a", 0.4941, 0, 0.499], ["V", "1b", 0.4999, 0.5, 0.9998], ["Mo", "1b", 0.0028, 0.5, 0.4991], ["Se", "1a", 0.2912, 0, 0.8755], ["Se", "1a", 0.3744, 0, 0.1236], ["Se", "1a", 0.7869, 0, 0.3726], ["Se", "1a", 0.8717, 0, 0.6255], ["Se", "1b", 0.2966, 0.5, 0.3727], ["Se", "1b", 0.3813, 0.5, 0.6251], ["Se", "1b", 0.7915, 0.5, 0.8758], ["Se", "1b", 0.8746, 0.5, 0.1239]], "relaxed_in": "r²SCAN+rVV10", "starting_structure": "a guess, made by putting other elements into another crystal's structure, and relaxing or resizing it with learned potentials"}, "values": {"mean_charges_e": {"V": 1.35, "Mo": 1.1, "Se": -0.64}, "charges_of_unlike_sites_e": {"Se1": -0.68, "Se2": -0.68, "Se3": -0.58, "Se4": -0.58, "Se5": -0.64, "Se6": -0.64, "Se7": -0.68, "Se8": -0.68}, "mean_basin_volumes_Å3": {"V": 9.9, "Mo": 14.0, "Se": 25.2}}, "ground_state": {"method": "r²SCAN+rVV10", "program": "our DFT code", "energy_above_hull_meV_per_atom": 24, "magnetic_order": "ferromagnetic", "kind_of_order_is_decided_in_this_method": false}, "notes_on_the_results": {"notes": ["The remaining notes are on the crystal's structure and ground state.", "The magnetic order is undecided, since the lowest states are too close to rank with confidence."]}, "run_times": {"this_property": ["Our DFT code, r²SCAN+rVV10 single point with Bader charges (12 atoms, 384 k-points, spin-polarised): 3.2 min on 16 vCPUs (Intel Xeon)."]}}